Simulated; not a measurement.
{"reaction": "ZrF4 + AlI3 → ZrF3I + AlFI2", "what": "Exchange of ligands in the gas: F on Zr changes places with I on the Al of AlI3.", "about": "One reaction of two uncharged molecules in the gas. The first is a precursor for atomic layer or chemical vapour deposition, a fragment of one or the product of its earlier exchanges, and the other a co-reactant, etchant, by-product or radical that it may meet. Such reactions run where doses overlap, and are only analogues of those on a surface. The reaction was listed by rule, so the same pair may react faster in another way, and its molecules may never have been made. Each is taken as a monomer, though some, such as BH3 and many of Al's, dimerise. Formulas show which atoms are joined, and no multiple bonds.", "method": {"program": "PySCF 2.15.1, in Gaussian basis sets with density fitting. Elements beyond Kr have scalar-relativistic core potentials, and lighter ones no relativity.", "search": "The learned potential OrbMol-v2 searched each molecule's shapes, conformers and spins. It sought the path from random guesses with the bonds half made, and by drawing the free molecules together, and followed each saddle down on both sides. Isomers of one complex are taken to interconvert freely.", "structures": "The lowest few forms of each molecule and the lowest path's saddles were relaxed in ωB97X-D3(BJ), in def2-TZVP with def2-SVP on C and H. So were that path's intermediates, and the reactants' complex and the deepest one where the potential binds them by over 34 kJ/mol, in one whole spin. That functional also gave the harmonic vibrations (by finite differences), the dipoles, the Mayer bond orders and the Hirshfeld charges, whose free atoms are spherical, spin-restricted Hartree–Fock ones.", "energies": "Single points on those structures in def2-TZVPD, with no counterpoise correction. ωB97M-V is the main method, and each molecule has the spin that is lowest in it. Open shells are unrestricted, and so is a singlet saddle, pair's complex or molecule with a partly filled d shell, where ωB97X-D3(BJ) finds that lower. Those states were tested for stability only in that functional, from which the others start. The d⁰ molecules of Cr, Ru and Os were tested too, unless a doubt says otherwise, but are taken as open shells only where all four functionals prefer that by 8 kJ/mol or more, since exact exchange favours it. Other singlet molecules are restricted and untested. r²SCAN has no exact exchange, and usually puts barriers too low. Spin–orbit coupling is left out, but for the levels of free O, OH and halogen atoms, which are from separate first-order PBE0 runs in our DFT code.", "CCSD(T)": "On restricted Hartree–Fock orbitals with a frozen core, in def2-TZVPP, plus MP2's change on going to def2-QZVPP. It isn't extrapolated to a complete basis. Transition metals' outer s and p shells, and the d shells of Ga to Br and In to I, are correlated in these valence bases with no counterpoise correction, which overbinds their saddles and complexes (by up to 26 kJ/mol, or 39%, in a few tests in MP2).", "thermal_terms": "Ideal gases at 1 bar, of rigid rotors with unscaled harmonic vibrations, each in one conformer. The entropy of modes under about 100 cm⁻¹ is damped by Grimme's formula. All the methods share these terms.", "rates": "Transition-state theory from the free reactants over each saddle, with Eckart's tunnelling. That is in series with their meeting, as hard spheres 5 Å across, and with the products' parting, by detailed balance with such a meeting (or for a single product, with its falling apart at kT/h). They're forward rates, in the limit of high pressure, with any complex in a steady state. An error of 10 kJ/mol changes one eightfold at 300 °C. The shared entropies' error can be tenfold too, and isn't in the spread."}, "known_errors": ["Against measurements on small molecules, ωB97M-V missed three of our five marks. Its reaction enthalpies are off by 7 kJ/mol on average (8%) in 27 cases with no transition metal, which passed, and by 20 (24%) in 14 with one, which missed. Its 16 rates of abstraction are off threefold on average, which passed. Its 12 other rates are off twentyfold, and their changes between like cases by 106%, which missed. The worst are its only two of transition metals: Ti(NMe2)4 with NH3 is ten million times too slow, for no known reason, and Fe(CO)4 with H2, which changes spin, 20,000 times too fast. Its 20 activation energies are off by 7 kJ/mol (42%), which missed. In that order CCSD(T), which lacks that Ti case, is off by 6%, 16%, elevenfold, eightfold and 21%. Four more cases have no calculated rate. Nearly all the rates are of silanes and germanes, and none is of Mo, W, Ru, Rh or Ir, nor of an exchange between centres, a silylation, an addition to an oxo or a transfer of O.", "In 47 random cases with a rate, most of them small, a separate search from other random starts gave one over ten times higher in 1 (2%), by 300,000 times, and over ten times lower in 2.", "DFT refines only the potential's lowest saddle for a stage, unless that fails. "], "molecules": {"ZrF4": {"spin": "singlet", "reacting_bonds": ["Zr–F 1.90 Å, order 0.92"], "charges_e": ["Zr +1.06"], "dipole_D": 0.01, "symmetry_number": 12}, "AlI3": {"spin": "singlet", "reacting_bonds": ["Al–I 2.43 Å, order 1.29"], "charges_e": ["Al +0.35"], "dipole_D": 0.01, "symmetry_number": 6}, "ZrF3I": {"spin": "singlet", "reacting_bonds": ["Zr–I 2.68 Å, order 1.08"], "charges_e": ["Zr +0.88"], "dipole_D": 0.18, "symmetry_number": 3}, "AlFI2": {"spin": "singlet", "reacting_bonds": ["Al–F 1.64 Å, order 1.14"], "charges_e": ["Al +0.50"], "dipole_D": 0.93, "symmetry_number": 2}}, "reaction_enthalpy_at_298_K_kJ_mol": {"ωB97M-V": 6.3, "PW6B95-D3(BJ)": 6.3, "PBE0-D3(BJ)": 9.7, "r²SCAN-D4": 3.0, "CCSD(T)": 1.9, "range": "7.8 kJ/mol, of values near zero", "signs": "too near zero to tell"}, "of_which_zero_point_kJ_mol": 0.8, "reaction_entropy_at_298_K_J_mol_K": 23.3, "ωB97M-V_reaction_free_energy_at_1_bar_kJ_mol": {"100 °C": -2.5, "200 °C": -5.0, "300 °C": -7.5, "400 °C": -10.0}, "paths": [{"whole_spin": "singlet", "tries": 64, "path": "The lowest found. A lower one may exist.", "stages": [{"no_barrier": "On the potential the free products can fall together into the reactants' complex with no barrier. ωB97X-D3(BJ) single points at 19 places on that approach, from +1 to -165 kJ/mol over those molecules in their lowest spins, show none over 4 kJ/mol, though one between two of them wouldn't show, and that functional and basis tend to bind more than ωB97M-V does."}], "lowest_complexes_found": [{"what": "an intermediate with both the old and the new bonds, off the path that was found", "enthalpy_over_the_free_reactants_at_298_K_kJ_mol": {"ωB97M-V": -114.6, "PW6B95-D3(BJ)": -119.7, "PBE0-D3(BJ)": -105.2, "r²SCAN-D4": -107.7, "range": "14.5 kJ/mol, 13% of their mean size", "signs": "agree"}, "entropy_at_298_K_J_mol_K": -166.0, "parting": ["Zr–F 2.24 Å, order 0.30", "Al–I 2.53 Å, order 0.87"], "forming": ["Zr–I 3.05 Å, order 0.44", "Al–F 1.75 Å, order 0.75"], "other_bonds_between_the_two": ["Zr–I 3.05 Å, order 0.44"], "charge_on_the_first_reactants_atoms_e": -0.23}, {"what": "the products' complex", "enthalpy_over_the_free_reactants_at_298_K_kJ_mol": {"ωB97M-V": -133.5, "PW6B95-D3(BJ)": -133.8, "PBE0-D3(BJ)": -123.5, "r²SCAN-D4": -137.2, "range": "13.7 kJ/mol, 10% of their mean size", "signs": "agree"}, "entropy_at_298_K_J_mol_K": -159.7, "parting": ["Zr–F 2.15 Å, order 0.37", "Al–I 4.58 Å, order 0.00"], "forming": ["Zr–I 2.65 Å, order 1.20", "Al–F 1.79 Å, order 0.66"], "other_bonds_between_the_two": ["F–Al 1.79 Å, order 0.66"], "charge_on_the_first_reactants_atoms_e": -0.06}]}], "rates": {"no_saddle": "The methods enter only by the reaction's free energy, so their agreement says nothing of the rate's error.", "°C": [100, 200, 300, 400], "log10_rate_constant_cm3_per_molecule_and_s": {"ωB97M-V": [-9.9, -9.8, -9.7, -9.6], "PW6B95-D3(BJ)": [-9.9, -9.8, -9.7, -9.6], "PBE0-D3(BJ)": [-10.1, -9.9, -9.8, -9.7], "r²SCAN-D4": [-9.8, -9.7, -9.6, -9.6], "CCSD(T)": [-9.7, -9.7, -9.6, -9.6], "range": [0.4, 0.2, 0.2, 0.1]}, "ωB97M-V_log10_chance_per_collision": [-0.2, -0.1, -0.1, -0.1], "ωB97M-V_limited_at_300_°C_by": "the reactants' meeting, so this is only a ceiling, and the need to line up can make the real rate far lower"}, "doubts": ["Some of these results are doubtful; see the notes after them."], "notes_on_the_results": {"doubts": ["At 100 °C and 1 bar a complex's free energy in ωB97M-V is 70 kJ/mol under both the free reactants' and the products'. So once collisions have cooled it the pair can be held there, and the products may come far more slowly than this rate, which counts only free reactants."]}, "run_times": ["search over shapes, conformers and spins, with the learned potential OrbMol-v2, 4 runs (4 to 5 atoms): 13 to 20 s each on 4 vCPUs (AMD EPYC).", "ωB97X-D3(BJ) relaxations and vibrations, and single points in four functionals, in PySCF, 4 runs (4 to 5 atoms): 78 to 127 s each on 8 vCPUs (AMD EPYC).", "search for a reaction's path, with the learned potential OrbMol-v2 (9 atoms): 139 s on 16 vCPUs (AMD EPYC).", "ωB97X-D3(BJ) single points along a path, in PySCF (9 atoms): 352 s on 16 vCPUs (AMD EPYC).", "ωB97X-D3(BJ) relaxation of a complex, its vibrations, and single points in four functionals, in PySCF, 2 runs (9 atoms): 949 to 1,053 s each on 16 vCPUs (AMD EPYC).", "CCSD(T) in a triple-zeta basis, and MP2 in that and a quadruple-zeta one, in PySCF, 4 runs (4 to 5 atoms): 117 to 458 s each on 8 vCPUs (AMD EPYC)."]}